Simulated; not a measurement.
{"formula": "Mn6AlGe", "space_group": "P4/mmm", "property": "orbital make-up of the electronic states", "method": {"name": "r²SCAN, with Löwdin's projections of the states", "program": "our DFT code", "known_error": "In our tests on 61 crystals, our DFT code and VASP agreed within 0.05 eV on a centre and 1 point on a share nine times in ten, but another choice of orbitals often changes a share by 10 to 60% of itself, and typically moves a centre by 0.1 eV, or by 0.3 for an early metal's d and 0.7 for a metal's p."}, "notes": ["Our DFT code projects the states on free atoms' orbitals, made orthogonal by Löwdin's method, and our own script averages over energy, so counts and shares are approximate.", "A shell's centre is the mean energy of the middle 80% of its filled states, over all its element's atoms, and its marks are the means around their 10% and 90% points. Its count includes its share of the bonds, so a formally empty shell has one too.", "Energies are from the Fermi level, and states are counted down to −12 eV, or −17 for Al 3p, Ge 4s and Ge 4p. A shell may have gaps between its marks, so its centre is a mean and needn't be a level. Weight in a distant band can pull a mark far out, and the centre too.", "Densities of states are of both spins, and are converged to about 5%, except beside narrow peaks and in dips. Those at the Fermi level are averaged over about 0.1 eV, so beside a steep edge they take in its tail.", "The rest of the states lies in shells that aren't named, such as most elements' outer s, or in no orbital, as between the atoms. Most metals' empty p shells aren't projected on, so their neighbours' counts and shares take in part of that weight.", "The remaining notes are on the crystal's structure and ground state.", "r²SCAN can give a metal moments that are too large, or that the real one lacks, and can choose the wrong order.", "r²SCAN's large moments on Mn made several metals' volumes over 5% too large in our tests."], "caution": "The crystal's structure or ground state is in some doubt; see the notes after the results.", "structure": {"cell": {"a": 3.748, "c": 7.735}, "sites": [["Mn", "1a", 0, 0, 0], ["Mn", "1b", 0, 0, 0.5], ["Mn", "4i", 0, 0.5, 0.2509], ["Al", "1c", 0.5, 0.5, 0], ["Ge", "1d", 0.5, 0.5, 0.5]], "relaxed_in": "r²SCAN", "starting_structure": "a guess, made by putting other elements into another crystal's structure, and relaxing or resizing it with learned potentials"}, "values": {"filled_shells": {"Mn 3d": {"electrons_per_atom": 5.7, "centre_eV": -2.82, "lower_mark_eV": -4.5, "upper_mark_eV": -0.8}, "Al 3p": {"electrons_per_atom": 2.7, "centre_eV": -3.49, "lower_mark_eV": -6.3, "upper_mark_eV": -0.8}, "Ge 4s": {"electrons_per_atom": 1.5, "centre_eV": -9.4, "lower_mark_eV": -11.0, "upper_mark_eV": -3.2}, "Ge 4p": {"electrons_per_atom": 3.4, "centre_eV": -3.98, "lower_mark_eV": -6.3, "upper_mark_eV": -1.0}}, "states_at_the_fermi_level_per_eV_per_atom": 0.48, "mean_states_per_eV_per_atom_in_ranges_from_the_fermi_level": {"−1.5 to 0 eV": 0.72, "−0.3 to 0 eV": 0.6, "0 to 0.3 eV": 0.57, "0 to 1.5 eV": 0.78}, "shares_at_the_fermi_level_percent": {"Mn 3d": 74, "Al 3p": 6, "Ge 4p": 5, "the rest": 14}, "states_at_the_fermi_level_per_eV_per_atom_of_its_element": {"Mn 3d": 0.48, "Al 3p": 0.25, "Ge 4s": 0.018, "Ge 4p": 0.18}}, "ground_state": {"method": "r²SCAN", "program": "our DFT code", "energy_above_hull_meV_per_atom": 27, "magnetic_order": "ferrimagnetic"}, "notes_on_the_results": {"notes": ["Within 1.5 eV of the Fermi level the density of states, per eV and atom and averaged over about 0.1 eV, is highest (0.96) at +0.40 eV. Within 1.5 eV of the Fermi level it is lowest (0.48) at the Fermi level.", "The remaining notes are on the crystal's structure and ground state.", "In its magnetic order, a distortion shifts atoms by up to 0.02 Å, which is averaged out in the structure that is given."]}, "run_times": {"this_property": ["Our DFT code, r²SCAN single point with density of states (8 atoms, 500 k-points, 2,916-point k-mesh for the density of states, spin-polarised): 45 s on 16 vCPUs (AMD EPYC)."]}}